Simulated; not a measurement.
{"formula": "AgMg(SO4)2", "space_group": "P2_1/c", "property": "magnetic ground state among collinear orders", "method": {"name": "r²SCAN", "program": "dft", "known_error": "On insulators without a U in our tests, it told rightly whether a magnet has a net moment or is an antiferromagnet in 124 of 135, missed measured ordered moments by 0.4 μB on average, and gave an order to 9 of 22 that really have none. Its competing phases and elements may have used one too. Put on one zero, their energies agreed within 0.13 meV per atom in nine of ten, but about one magnetic run in fifty ended in another state."}, "notes": ["The moments are spins alone, and a site's is that within a sphere whose radius is about 0.4 of its atom's shortest bond.", "A label such as O2 counts that element's sites, in the structure's order."], "caution": "Some of these results are doubtful; see the notes after them.", "values": {"magnetic_order": "antiferromagnetic", "kind_of_order_is_decided_in_this_method": true, "net_moment_μB_per_formula_unit": 0.0, "site_moments_μB": {"Ag": [0.47, -0.47], "O2": [0.07, -0.07], "O3": [0.05, -0.05]}, "list_of_orders": [{"order": "spins opposed in all of the Ag–Ag pairs at 4.98 Å, all at 5.96 Å and all at 7.06 Å", "energy_meV_per_magnetic_atom": -14.1}, {"order": "the ground state's order (spins opposed in none of the Ag–Ag pairs at 4.98 Å, all at 5.96 Å and none at 7.06 Å)", "energy_meV_per_magnetic_atom": -14.1}, {"order": "spins opposed in all of the Ag–Ag pairs at 4.98 Å, half at 5.96 Å and none at 7.06 Å", "energy_meV_per_magnetic_atom": -7.6}, {"order": "spins opposed in none of the Ag–Ag pairs at 4.98 Å, half at 5.96 Å and none at 7.06 Å", "energy_meV_per_magnetic_atom": -7.6}, {"order": "parallel spins", "energy_meV_per_magnetic_atom": 0}]}, "structure": {"cell": {"a": 4.978, "b": 8.581, "c": 8.29, "beta": 122.02}, "sites": [["Ag", "2a", 0, 0, 0], ["Mg", "2d", 0.5, 0, 0.5], ["S", "4e", 0.1989, 0.1798, 0.7288], ["O", "4e", 0.1193, 0.6387, 0.927], ["O", "4e", 0.2154, 0.1447, 0.2542], ["O", "4e", 0.2778, 0.1168, 0.9145], ["O", "4e", 0.4399, 0.1298, 0.6895]], "relaxed_in": "r²SCAN", "starting_structure": "a guess, made by putting other elements into another crystal's structure, and relaxing or resizing it with learned potentials"}, "ground_state": {"method": "r²SCAN", "program": "dft", "energy_above_hull_meV_per_atom": 0}, "notes_on_the_results": {"notes": ["By their coarse meshes of k-points, the list's energies can be several meV off.", "Spins are parallel out to 4.98 Å, and opposed in all of the Ag–Ag pairs at 5.97 Å and in all at 6.20 Å. The spins form alternating (010) layers, 4.3 Å apart.", "This is the lowest state found from nine collinear starts. The list's distances and energies, per Ag, are from rougher runs with fewer k-points, on the structure relaxed from parallel spins. With the two compared states relaxed and with the full k-points, this state lies 16.3 meV per Ag below parallel spins. The list leaves out further states, from −7.5 up.", "Without a U, the gap in r²SCAN of a compound with moments on an open d shell can be several times too narrow."]}}